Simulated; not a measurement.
{"property": "nucleation of a metal on a surface: a small cluster, flat against heaped", "metal": "In", "atoms": 5, "substrate": "monolayer 1T-SnS₂", "series": ["In clusters on monolayer 1T-SnS₂, by the number of atoms", "Clusters of 5 atoms on monolayer 1T-SnS₂, by the metal", "Clusters of 5 In atoms, by the substrate"], "slab": "It's one free-standing layer. Its cell has 48 atoms.", "method": "Plane-wave PAW DFT, with a dipole correction, a 2×2 k-mesh and 0.03 eV of Gaussian smearing, from which the energies are extrapolated to none. r²SCAN+rVV10 (cutoff 450 eV) chose the structures. PBEsol (420 eV) and rev-vdW-DF2 (420 eV) relaxed those again wherever they give a value, with no wider search. Each of these has its own lattice constant. In the DFT code each final energy had a search for lower electronic states with collinear spins, which doesn't try every magnetic order. There is no spin–orbit, zero-point or thermal term, and no vibrations were calculated. The free atom is in each method's lowest state, which needn't be the real atom's.", "search": "The learned potentials PET-MAD-S v1.6.0 and PET-OMat-S v1.0.0 (with D3) and a third one relaxed 530 random, grown and altered starts, and any that split or came within 4.3 Å of its periodic image was dropped. r²SCAN+rVV10 at 450 eV on a 1×1 k-mesh shifted off Γ began to relax 22 of their low structures, and went on with 7, of which 4 had the full settings. A potential also chose some of the relaxations' steps, but every structure here ends on DFT's own forces (at most 0.06 eV/Å, or 0.08 in the other relaxed methods).", "definitions": "A cluster is heaped if an atom sits on top of others, or stands over 1.2 Å above one and clearly further from the slab, so an upright one counts. Any other is called flat, and can be tilted, puckered or even three-dimensional. Either may be a saddle. One under which a bond of the slab has parted counts apart, as reacted. Reactions, alloying and defects weren't searched for. But for their difference, the energies are of the lower of flat and heaped, and a positive binding is a gain.", "known_errors": "This method missed our own marks against measurements. In r²SCAN+rVV10, dimers' binding on metals had a median error of 47% (0.09 eV; always guessing the measured median gives 34%), too strong in 6 of 14, with the right sign in 10 of 11 changes over 0.1 eV. Lone atoms' binding, nearly all on metals, had a median error of 26% (0.53 eV; always guessing the measured median gives 15%), too strong in 21 of 26, with the right sign in 48 of 62 changes over 0.1 eV. Whether the flat cluster of six is the lower gave the observed wetting in 50 of 59 pairs, and wrongly said 'wets' in 9 and 'does not wet' in 0, while guessing that metals alone are wetted gets 50. No nitride, silica or passivated face was among these. A search of twice the effort from another seed, on 25 random pairs of this sort, ended over 0.1 eV lower for 8 of 129 structures and as much higher for 1 (by at most 1.2 eV, or 11% of that one's binding against free atoms). It found 6 forms that the first hadn't, and missed 3. With a denser mesh (and a metal one layer thicker) or a wider sheet, the binding per atom of 12 clusters of four against free atoms moved by at most 0.09 eV (2%). Heaped less flat moved by at most 0.11 eV (10% of its mean size), but for one case whose new search missed the lowest heap, by 2.0 eV.", "doubts": ["Some of these results are doubtful; see the notes after them."], "energies_eV": {"heaped less flat, for the whole cluster (positive if flat is lower)": {"r²SCAN+rVV10": -0.04, "PBEsol": 0.09, "rev-vdW-DF2": 0.28}, "binding per atom, against lone adatoms": {"r²SCAN+rVV10": -0.17, "PBEsol": -0.19, "rev-vdW-DF2": -0.23}, "binding of the last atom, against a lone adatom": {"r²SCAN+rVV10": -0.32, "PBEsol": -0.28}, "binding per atom, against free atoms": {"r²SCAN+rVV10": 2.19, "PBEsol": 2.38, "rev-vdW-DF2": 2.32}, "binding against two clusters, of 3 and 2 atoms": {"r²SCAN+rVV10": -0.32, "PBEsol": -0.33}}, "agreement_on_the_sign": {"heaped less flat, for the whole cluster (positive if flat is lower)": "too close to tell, as a value is within 0.05 eV of zero", "binding per atom, against lone adatoms": "all 3 methods agree"}, "structures_in_r²SCAN+rVV10": {"surface_cell_ang": [[14.62, 0.0], [7.31, 12.66]], "flat": {"shape": "planar", "raised_atoms": 0, "distances_between_neighbours_ang": [3.55, 3.67, 3.74, 3.77], "each_atom's_nearest_in_the_slab_ang": ["S 2.82, S 2.87, S 2.94", "S 2.83, S 2.85, S 2.89", "S 2.83, S 2.83, S 2.91", "S 2.76, S 2.90, S 2.94", "S 2.85, S 2.87, S 2.92"], "heights_over_the_clean_slab's_highest_atom_but_H_ang": [2.02, 2.0, 1.99, 1.98, 2.02], "largest_move_of_a_slab_atom_but_H_ang": 0.21, "bader_charge_e": 3.02, "atoms'_Hirshfeld_moments_muB": [0.0, 0.0, 0.0, 0.0, 0.0], "moment_of_the_cell_muB": 0.0, "work_function_eV": 3.91, "binding_within_the_cluster_lifted_off_and_frozen_eV": 3.61, "binding_of_that_frozen_cluster_to_the_slab_eV": 7.31, "distance_to_its_periodic_image_ang": 6.2, "atoms_from_its_middle_ang": ["In -2.94 3.74 0.02", "In 2.58 0.68 0.00", "In 0.83 3.77 -0.01", "In 0.66 -2.45 -0.02", "In -1.12 -5.74 0.02"], "nearest_slab_atoms_ang": ["S -1.08 -1.50 -1.95", "S -2.93 1.73 -1.96", "S 0.83 1.71 -1.96", "S 2.57 4.86 -1.96", "S -1.07 -7.78 -1.96", "S 4.39 1.65 -1.98", "S -4.69 4.84 -1.97", "S -2.89 -4.67 -1.97", "S 2.55 -1.44 -1.97", "S -1.06 4.80 -1.97", "S 0.72 -4.65 -1.97"]}, "heaped": {"shape": "three-dimensional", "raised_atoms": 1, "distances_between_neighbours_ang": [3.14, 3.15, 3.17, 3.73, 3.74, 3.76, 3.78], "each_atom's_nearest_in_the_slab_ang": ["S 2.69, S 2.72, S 2.80", "S 2.73, S 2.75, S 2.77", "S 4.49", "S 2.70, S 2.74, S 2.76", "S 2.86, S 2.91, S 2.91"], "heights_over_the_clean_slab's_highest_atom_but_H_ang": [1.79, 1.83, 4.09, 1.76, 2.07], "largest_move_of_a_slab_atom_but_H_ang": 0.47, "bader_charge_e": 2.71, "atoms'_Hirshfeld_moments_muB": [0.0, 0.0, 0.0, 0.0, 0.0], "moment_of_the_cell_muB": 0.0, "work_function_eV": 4.13, "binding_within_the_cluster_lifted_off_and_frozen_eV": 5.35, "binding_of_that_frozen_cluster_to_the_slab_eV": 5.61, "distance_to_its_periodic_image_ang": 7.1, "atoms_from_its_middle_ang": ["In 1.10 -2.39 -0.51", "In 3.01 0.88 -0.48", "In 1.09 -0.24 1.78", "In -0.73 0.86 -0.55", "In -4.47 0.88 -0.24"], "nearest_slab_atoms_ang": ["S 1.12 -4.44 -2.25", "S -0.71 -1.27 -2.20", "S 4.78 1.92 -2.29", "S -2.62 1.92 -2.23", "S 2.94 -1.21 -2.28", "S 1.16 1.92 -2.26", "S -6.18 1.90 -2.29", "S -4.38 -1.20 -2.27"]}}, "lone_adatom": {"binding_against_the_free_atom_eV": {"r²SCAN+rVV10": 2.37, "PBEsol": 2.57, "rev-vdW-DF2": 2.55}, "in_r²SCAN+rVV10": {"each_atom's_nearest_in_the_slab_ang": ["S 2.91, S 2.91, S 2.91"], "heights_over_the_clean_slab's_highest_atom_but_H_ang": [2.03], "largest_move_of_a_slab_atom_but_H_ang": 0.06, "bader_charge_e": 0.7, "atoms'_Hirshfeld_moments_muB": [0.0], "moment_of_the_cell_muB": 0.0, "work_function_eV": 4.72}}, "free_atom's_unpaired_electrons": {"r²SCAN+rVV10": 1.0, "PBEsol": 1.0, "rev-vdW-DF2": 1.0, "HSE06+D3(BJ)": 1.0}, "clean_slab_in_r²SCAN+rVV10": {"band_edges_from_the_vacuum_on_a_3x3_mesh_through_Gamma_eV": [-7.12, -5.16]}, "other_runs": "Those of the lone adatom, the clean slab and the other references are in this pair's record of two atoms, and each smaller cluster's in its own.", "notes_on_the_results": {"doubts": ["The program questioned the state or energy of the lone adatom in HSE06+D3(BJ) (dispersion_reference_change) and the flat cluster of 4 in HSE06+D3(BJ) (dispersion_reference_change, excitonic_instability)."]}, "run_times": ["relaxations with a learned potential, and not DFT, 5 runs (53 atoms): 1 to 23 s each on one shared H100.", "search for a cluster's structures on the learned potential PET-MAD-S v1.6.0 (53 atoms): 195 s on 8 vCPUs (Intel Xeon).", "search for a cluster's structures on the learned potential PET-OMat-S v1.0.0 (53 atoms): 214 s on 8 vCPUs (Intel Xeon).", "r²SCAN+rVV10 points of a first look at a cluster, in the DFT code, 11 runs (53 atoms): 10 to 15 s each on one H100.", "r²SCAN+rVV10 points of a first look at a cluster (first steps chosen on PET-OMat-S v1.0.0, corrected to them), in the DFT code, 5 runs (53 atoms): 16 to 20 s each on one H100.", "r²SCAN+rVV10 points of a first look at a cluster (first steps chosen on PET-MAD-S v1.6.0, corrected to them), in the DFT code, 6 runs (53 atoms): 18 to 34 s each on one H100.", "r²SCAN+rVV10 points that relax a cluster (first steps chosen on PET-MAD-S v1.6.0, corrected to them), in the DFT code, 3 runs (53 atoms): 15 to 23 s each on one H100.", "r²SCAN+rVV10 points that relax a cluster (first steps chosen on PET-OMat-S v1.0.0, corrected to them), in the DFT code (53 atoms): 21 s on one H100.", "r²SCAN+rVV10 points that relax a cluster, in the DFT code, 3 runs (53 atoms): 19 to 28 s each on one H100.", "r²SCAN+rVV10 points that relax a cluster, with the search for lower states (first steps chosen on PET-MAD-S v1.6.0, corrected to them), in the DFT code, 2 runs (53 atoms): 35 to 40 s each on one H100.", "r²SCAN+rVV10 points that relax a cluster, with the search for lower states, in the DFT code, 2 runs (53 atoms): 25 to 29 s each on one H100.", "PBEsol points that relax a cluster, with the search for lower states (first steps chosen on PET-MAD-S v1.6.0, corrected to them), in the DFT code (53 atoms): 26 s on one H100.", "rev-vdW-DF2 points that relax a cluster, with the search for lower states (first steps chosen on PET-MAD-S v1.6.0, corrected to them), in the DFT code (53 atoms): 22 s on one H100.", "r²SCAN+rVV10 single points of a cluster lifted off its slab, with the search for lower states, in the DFT code, 2 runs (5 atoms): 14 to 22 s each on one H100.", "PBEsol points that relax a cluster, with the search for lower states, in the DFT code (53 atoms): 14 s on one H100.", "rev-vdW-DF2 points that relax a cluster, with the search for lower states, in the DFT code (53 atoms): 14 s on one H100."]}